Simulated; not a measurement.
{"formula": "Pm2GaSbO7", "space_group": "Imma", "property": "refractive index and optical absorption", "method": {"name": "r²SCAN by independent particles, moved to HSE06's gap, without excitons, local fields, phonons or spin–orbit coupling", "program": "our DFT code", "known_error": "We have no test with 4f electrons held in the core, and in our tests on 54 other crystals with direct gaps over 1.2 eV, it missed the refractive index measured below the gap by 3% on average."}, "notes": ["If p, d or f levels of Sb form a band edge, spin–orbit coupling mixes them, which can brighten a weak or forbidden transition, though not one that parity forbids, and can shrink the spread between polarisations. The 4f electrons of Pm are held in the core, so every transition from or to them is missing, and the real crystal can absorb light below these onsets.", "The remaining notes are on the crystal's structure and ground state.", "Pm is calculated as trivalent, with its 4f electrons held in the core, so their moment and levels are left out. Its PAW file is pslibrary's, regenerated with an added f projector that was set by agreement with VASP.", "The gap in r²SCAN is usually too narrow, but the 4f levels that are left out, above all Pr's and Tb's, can really lie inside a wide gap, and make the real one narrower still.", "The ground state's values with spin–orbit coupling are our DFT code's without it, plus the changes that VASP finds in r²SCAN, since our DFT code can't add it with our PAW files that hold 4f electrons in the core."], "values": {"refractive_index_at_long_wavelengths": 1.98, "electronic_permittivity": 3.93, "refractive_index_at_589_nm": 2.02, "refractive_index_at_589_nm_by_polarisation": {"along a": 2.03, "along b": 2.01, "along c": 2.02}, "birefringence_at_long_wavelengths": 0.027, "birefringence_at_589_nm": 0.029, "abbe_number": 39, "onset_of_direct_absorption_at_1_per_μm_eV": 4.39, "onset_above_band_gap_eV": 0.28, "onset_of_direct_absorption_at_10_per_μm_eV": 5.4, "direct_absorption_at_589_nm_per_μm": 0, "efficiency_of_an_ideal_solar_cell_0.5_μm_thick_by_direct_absorption_percent": 0.0}, "structure": {"cell": {"a": 7.28, "b": 7.398, "c": 10.365}, "sites": [["Pm", "4a", 0, 0, 0], ["Pm", "4c", 0.25, 0.25, 0.25], ["Ga", "4d", 0.25, 0.25, 0.75], ["Sb", "4b", 0, 0, 0.5], ["O", "4e", 0, 0.25, 0.1254], ["O", "4e", 0, 0.25, 0.4229], ["O", "4e", 0, 0.25, 0.8291], ["O", "16j", 0.2007, 0.0422, 0.625]], "relaxed_in": "r²SCAN", "starting_structure": "a guess, made by putting other elements into another crystal's structure, and relaxing or resizing it with learned potentials"}, "ground_state": {"method": "r²SCAN", "program": "our DFT code", "energy_above_hull_meV_per_atom": 8, "magnetic_order_without_4f_moments": "none"}, "notes_on_the_results": {"notes": ["Every transition is moved up by 0.92 eV, which makes the least direct gap 4.11 eV, as in HSE06. That is also its band gap.", "The transition across r²SCAN's least direct gap, at Γ, is forbidden or nearly so: its Kane energy 2|p|²/m is under 0.01 eV. The first transition at that point whose mean Kane energy is 1 eV or more lies 0.09 eV higher.", "Some polarisation reaches 1 per μm at 4.22 eV, and at 4.81 eV all of them do, a spread of 0.59 eV. By axis, it is first reached at 4.81 eV along a, 4.22 eV along b and 4.55 eV along c.", "Up to 11 eV, the mean ε₂, smoothed by 0.1 eV, has a peak of 5.4 at 8.3 eV.", "The onsets share the error of HSE06's gap. In our tests on crystals other than halides to which it gave 4 to 6 eV, HSE06 missed 14 measured band gaps by 0.4 eV on average, nearly always too narrow, and 28 edges of absorption by as much, either way."]}, "run_times": {"this_property": ["Our DFT code, HSE06 single point with band energies (22 atoms, 3×3×3 k-mesh, bands at 6 k-points): 3.4 min on 16 vCPUs (Intel Xeon).", "Our DFT code, r²SCAN single point with independent-particle optics (22 atoms, 4×4×4 k-mesh, 174 bands, k·p interpolation between the k-points): 2.2 min on 4 vCPUs (Intel Xeon).", "Our DFT code, r²SCAN single point with independent-particle optics (22 atoms, 4×4×4 k-mesh, 1 k-point for the optics, 54 empty bands): 47 s on 4 vCPUs (Intel Xeon).", "Together these used 66 vCPU-minutes."]}}